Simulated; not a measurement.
{"formula": "Zr3Pt12Al", "space_group": "P4/mmm", "property": "orbital make-up of the electronic states", "method": {"name": "r²SCAN, with Löwdin's projections of the states", "program": "our DFT code", "known_error": "In our tests on 61 crystals, our DFT code and VASP agreed within 0.05 eV on a centre and 1 point on a share nine times in ten, but another choice of orbitals often changes a share by 10 to 60% of itself, and typically moves a centre by 0.1 eV, or by 0.3 for an early metal's d and 0.7 for a metal's p."}, "notes": ["Our DFT code projects the states on free atoms' orbitals, made orthogonal by Löwdin's method, and our own script averages over energy, so counts and shares are approximate.", "A shell's centre is the mean energy of the middle 80% of its filled states, over all its element's atoms, and its marks are the means around their 10% and 90% points. Its count includes its share of the bonds, so a formally empty shell has one too.", "Energies are from the Fermi level, and states are counted down to −12 eV, or −17 for Zr 4d and Al 3p. A shell may have gaps between its marks, so its centre is a mean and needn't be a level. Weight in a distant band can pull a mark far out, and the centre too.", "Densities of states are of both spins, and are converged to about 5%, except beside narrow peaks and in dips. Those at the Fermi level are averaged over about 0.1 eV, so beside a steep edge they take in its tail.", "The rest of the states lies in shells that aren't named, such as most elements' outer s, or in no orbital, as between the atoms. Most metals' empty p shells aren't projected on, so their neighbours' counts and shares take in part of that weight.", "These states are calculated without spin–orbit coupling, which would split Pt 5d."], "structure": {"cell": {"a": 3.999, "c": 15.89}, "sites": [["Zr", "1a", 0, 0, 0], ["Zr", "2g", 0, 0, 0.2559], ["Pt", "1c", 0.5, 0.5, 0], ["Pt", "1d", 0.5, 0.5, 0.5], ["Pt", "2h", 0.5, 0.5, 0.2534], ["Pt", "4i", 0, 0.5, 0.1268], ["Pt", "4i", 0, 0.5, 0.3799], ["Al", "1b", 0, 0, 0.5]], "relaxed_in": "r²SCAN", "starting_structure": "a guess, made by putting other elements into a known structure and scaling its cell"}, "values": {"filled_shells": {"Zr 4d": {"electrons_per_atom": 2.9, "centre_eV": -3.93, "lower_mark_eV": -6.5, "upper_mark_eV": -1.2}, "Pt 5d": {"electrons_per_atom": 9.0, "centre_eV": -3.72, "lower_mark_eV": -6.0, "upper_mark_eV": -1.3}, "Al 3p": {"electrons_per_atom": 2.1, "centre_eV": -5.04, "lower_mark_eV": -7.8, "upper_mark_eV": -1.6}}, "states_at_the_fermi_level_per_eV_per_atom": 0.27, "mean_states_per_eV_per_atom_in_ranges_from_the_fermi_level": {"−1.5 to 0 eV": 0.65, "−0.3 to 0 eV": 0.39, "0 to 0.3 eV": 0.17, "0 to 1.5 eV": 0.43}, "shares_at_the_fermi_level_percent": {"Pt 5d": 88, "Zr 4d": 4, "Al 3p": 1, "the rest": 6}, "states_at_the_fermi_level_per_eV_per_atom_of_its_element": {"Zr 4d": 0.062, "Pt 5d": 0.32, "Al 3p": 0.055}}, "ground_state": {"method": "r²SCAN", "program": "our DFT code", "energy_above_hull_meV_per_atom": 1, "magnetic_order": "none"}, "notes_on_the_results": {"notes": ["Within 1.5 eV of the Fermi level the density of states, per eV and atom and averaged over about 0.1 eV, is highest (1.48) at +1.45 eV. Within 1.5 eV of the Fermi level it is lowest (0.049) at +0.45 eV."]}, "run_times": {"this_property": ["Our DFT code, r²SCAN single point with density of states (16 atoms, 243 k-points, 1,445-point k-mesh for the density of states): 17 s on 16 vCPUs (AMD EPYC)."]}}